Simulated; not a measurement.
{"material": "I4/mmm MoSi₂(101) on P3₁21 Se(10-10)", "family": "metals on semiconductors and insulators", "design": {"substrate": "Se", "film": "MoSi2", "fit": 1}, "method": "One abrupt interface between two stoichiometric slabs in vacuum, at 0 K, with the film strained to the substrate. Indices are on the axes of each space group's standard setting. Each crystal was relaxed beforehand in r²SCAN+rVV10 in VASP. The learned potential PET-MAD ranked its faces and endings, and with D3 chose the arrangement, and but for magnetic metals and some other magnets set the film's thinning and inner displacements and each slab's far face, which DFT holds as they are. r²SCAN+rVV10 in our DFT code (PAW, 480 eV, dipole correction) relaxed up to 6 Å on each side of the interface, and the same atoms of each slab alone, for up to three pairs of endings. The values are those of the pair with the highest work of separation less the cost of its two cuts, which is the potential's less what the bare slabs gain in DFT. Band edges are those of the unstrained bulk crystals in HSE06, plus any spin–orbit shift from r²SCAN in VASP, lined up by the atoms' potentials in each slab's middle, and followed to the interface along any field there.", "check_against_measurements": {"summary": "The barriers were compared with published measurements on 249 pairs, whatever face was measured and with a pair's two barriers related by its measured gap, and were 0.45 eV off for electrons and 0.53 for holes (root mean square), with the largest misses on wide gaps. Their differences between two substrates under one metal beat predicting none, though for electrons only narrowly without the gaps of over 5 eV, but those between two metals on one substrate didn't: they were 0.44 eV off against 0.38, though 70% of those measured at 0.2 eV or more had the right sign. The works were compared with those of 62 pairs, mostly from liquid drops on ceramics or glass and then raised by 28% (the median by which the solid metals' calculated surface energies exceed their liquids' measured surface tensions), and were 0.76 J/m² too high on average, most of all on nitrides, SiC and diamond, and their differences were worse than predicting none (1.04 against 0.54 J/m²). The dipole is unchecked. Where two metals' barriers were calculated to differ by 0.65 eV or more, the measured difference was typically a third of that, so a ranking of metals is the calculation's, and may not hold in real contacts. The 25 electron barriers that were calculated at 0.6 eV or less, with 1.5 eV or more for holes, were 0.5 eV too low on average. About a fifth of the library was added after this comparison: most of its magnets, ordered alloys and semimetals, every crystal of over 24 atoms, and those with Pr, Nd or a noble gas. Eleven electron barriers with those metals, seven of them Cr's, were then 0.77 eV off, or 0.43 without Cr on BN, which was 2.2 eV too low. Three more were stopped unfinished.", "properties": {"electron barrier": {"bar": "missed, with an error in a change of substrate of 0.63 eV, against a bar of 0.40 and 1.31 for predicting no change", "least_change_taken_as_resolved": "0.65 eV"}, "hole barrier": {"bar": "missed, with an error in a change of substrate of 0.80 eV, against a bar of 0.40 and 1.71 for predicting no change", "least_change_taken_as_resolved": "0.8 eV"}}, "failed": {"a barrier's change between two metals on one substrate": "an error of 0.44 eV, against a bar of 0.40 and 0.38 for predicting no change", "work of separation": "an error in a change of 1.04 J/m², against a bar of 0.45 and 0.54 for predicting no change"}}, "known_limit": "Against measurements of liquid metals on crystals with a gap, this method's works of separation did worse than predicting no change. They are those of ideal, clean faces, and can be many times the measured ones, above all on diamond, SiC and nitrides.", "warnings": ["Nothing tests how far the two crystals would react in time, or whether this interface could be grown. Other faces, endings or oxygen contents can give very different values."], "caution": "Some of these results are doubtful; see the notes after them.", "substrate": {"formula": "Se", "space_group": "P3_121", "lattice_lengths_A": [4.312, 4.312, 5.031], "face": "(10-10)", "cells_in_the_ending": 1, "outer_planes_before_relaxing": "Se, Se at 0.9 Å, Se at 1.7 Å", "hse06_gap_eV": 1.57, "r2scan_rvv10_gap_without_spin_orbit_coupling_eV": 1.09, "spin_orbit_coupling_included": true, "bare_ionisation_energy_eV": 5.42, "bare_electron_affinity_eV": 3.85}, "film": {"formula": "MoSi2", "space_group": "I4/mmm", "lattice_lengths_A": [3.198, 3.198, 7.817], "face": "(101)", "cells_in_the_ending": 1, "outer_planes_before_relaxing": "Si, Mo at 1.0 Å, Si at 2.0 Å, Si at 3.0 Å", "on_the_relaxed_bare_face": "each element's outermost atom lies at a depth of 0.0 Å for Si and 0.8 Å for Mo", "note": "The lattice lengths are the unstrained crystal's, and the bare levels the strained film's.", "bare_work_function_eV": 5.08}, "fit": "3 cells of MoSi₂(101) on 2 of Se(10-10), with [1-3-1] along [1-21-3], in 43.4 Å² and 72 atoms; the film is strained by +4.9% and +2.1% in the plane and −1.5% along its normal", "values": {"electron_barrier_eV": 1.0, "hole_barrier_eV": 0.58, "work_of_separation_J_per_m2": 1.73, "shortest_distance_across_A": 2.22, "interface_dipole_eV": 0.24}, "standard_errors": {}, "definitions": {"electron_barrier_eV": "The substrate's conduction edge less the Fermi level.", "hole_barrier_eV": "The Fermi level less the substrate's valence edge.", "work_of_separation_J_per_m2": "The energy to part the interface into two relaxed slabs, with the film still strained.", "shortest_distance_across_A": "The shortest distance between an atom of the substrate and one of the film.", "interface_dipole_eV": "How far joining raises the film's levels against the substrate's, from where a common vacuum level puts them."}, "search": ["the learned potential PET-MAD, with D3's dispersion, relaxed 32 placings, and has a work of separation of 1.80 J/m² for this one", "Se ends, before relaxing and in one cell of its face, in Se, Se at 0.9 Å, Se at 1.7 Å", "MoSi₂ ends, before relaxing and in one cell of its face, in Si, Mo at 1.0 Å, Si at 2.0 Å, Si at 3.0 Å"], "other_endings": [], "bonding": "shortest distance across 2.22 Å (Si–Se, the film's atom first); contacts within 1.17 times their covalent radii and 0.7 Å of both atoms' shortest: Si–Se 9.2 per nm² at 2.22–2.69 Å, Mo–Se 6.9 per nm² at 2.60–2.63 Å", "structure": {"cell_A": [[4.312, 5.031, 0.0], [-4.312, 5.031, 0.0], [0.0, 0.0, 46.08]], "symbols": "Se Se Se Se Se Se Se Se Se Se Se Se Se Se Se Se Se Se Se Se Se Se Se Se Se Se Se Se Se Se Se Se Se Se Se Se Si Mo Si Si Mo Si Si Mo Si Si Mo Si Si Mo Si Si Mo Si Si Mo Si Si Mo Si Si Mo Si Si Mo Si Si Mo Si Si Mo Si", "substrate_atoms": 36, "positions_from_the_learned_potential_A": [[-1.71, 4.93, 6.73], [1.18, 1.6, 7.51], [2.62, 3.26, 8.43], [-3.86, 5.02, 10.61], [-0.98, 6.71, 11.46], [0.49, 3.35, 12.31], [-1.66, 5.03, 14.34], [1.17, 1.68, 15.19], [2.65, 3.35, 16.04], [-3.82, 5.03, 18.08], [-0.98, 6.71, 18.93], [0.49, 3.35, 19.78], [-1.66, 5.03, 21.81], [1.17, 1.67, 22.66], [2.53, 3.37, 23.53], [3.82, 5.52, 25.74], [-1.53, 6.32, 27.45], [0.21, 3.25, 27.63], [2.6, 4.93, 6.73], [1.18, 6.63, 7.51], [-1.69, 3.26, 8.43], [0.46, 5.02, 10.61], [-0.98, 1.68, 11.46], [0.49, 8.39, 12.31], [2.65, 5.03, 14.34], [1.17, 6.71, 15.19], [-1.66, 3.35, 16.04], [0.49, 5.03, 18.08], [-0.98, 1.68, 18.93], [0.49, 8.39, 19.78], [2.65, 5.03, 21.81], [1.2, 6.72, 22.67], [-1.73, 3.4, 23.54], [0.01, 5.93, 25.58], [1.98, 6.81, 26.52], [-0.03, 9.15, 27.61], [0.27, 3.16, 39.35], [-1.51, 8.19, 38.58], [1.02, 1.49, 37.68], [-0.86, 6.52, 36.73], [1.63, 3.16, 35.71], [-0.2, 1.49, 34.76], [-2.08, 6.52, 33.81], [0.4, 3.16, 32.84], [-1.4, 8.17, 31.86], [1.0, 1.45, 30.88], [3.5, 4.81, 29.98], [1.74, 3.2, 29.24], [-4.04, 4.84, 39.35], [-1.51, 4.84, 38.58], [1.02, 8.2, 37.68], [-0.86, 3.17, 36.73], [-2.68, 4.84, 35.71], [-0.2, 8.2, 34.76], [-2.07, 3.17, 33.81], [-3.91, 4.84, 32.82], [-1.42, 4.87, 31.85], [1.03, 8.18, 30.91], [-0.79, 6.52, 29.95], [-2.52, 4.77, 29.05], [0.27, 6.52, 39.35], [2.8, 6.52, 38.58], [1.02, 4.84, 37.68], [3.45, 4.84, 36.73], [1.63, 6.52, 35.71], [-0.2, 4.84, 34.76], [2.24, 4.83, 33.81], [0.41, 6.51, 32.84], [2.89, 6.52, 31.87], [1.0, 4.86, 30.93], [-0.83, 3.17, 30.01], [1.77, 6.49, 29.12]], "relaxed_positions_A": [[-1.71, 4.93, 6.73], [1.18, 1.6, 7.51], [2.62, 3.26, 8.43], [-3.86, 5.02, 10.61], [-0.98, 6.71, 11.46], [0.49, 3.35, 12.31], [-1.66, 5.03, 14.34], [1.17, 1.68, 15.19], [2.65, 3.35, 16.04], [-3.82, 5.03, 18.08], [-0.98, 6.71, 18.93], [0.49, 3.35, 19.78], [-1.66, 5.03, 21.81], [1.16, 1.67, 22.63], [2.54, 3.37, 23.54], [3.81, 5.53, 25.76], [-1.67, 6.33, 27.51], [0.13, 3.26, 27.66], [2.6, 4.93, 6.73], [1.18, 6.63, 7.51], [-1.69, 3.26, 8.43], [0.46, 5.02, 10.61], [-0.98, 1.68, 11.46], [0.49, 8.39, 12.31], [2.65, 5.03, 14.34], [1.17, 6.71, 15.19], [-1.66, 3.35, 16.04], [0.49, 5.03, 18.08], [-0.98, 1.68, 18.93], [0.49, 8.39, 19.78], [2.65, 5.03, 21.81], [1.18, 6.73, 22.6], [-1.72, 3.39, 23.53], [-0.03, 5.82, 25.55], [1.89, 6.74, 26.48], [-0.13, 9.06, 27.64], [0.18, 3.12, 39.4], [-1.61, 8.15, 38.63], [0.93, 1.44, 37.74], [-0.96, 6.48, 36.79], [1.54, 3.12, 35.77], [-0.29, 1.45, 34.81], [-2.17, 6.48, 33.85], [0.32, 3.12, 32.89], [-1.49, 8.14, 31.9], [0.95, 1.42, 30.9], [3.45, 4.77, 30.01], [1.68, 3.19, 29.24], [-4.14, 4.8, 39.4], [-1.61, 4.8, 38.63], [0.93, 8.15, 37.74], [-0.96, 3.12, 36.79], [-2.78, 4.8, 35.77], [-0.29, 8.16, 34.81], [-2.17, 3.13, 33.85], [-3.99, 4.81, 32.88], [-1.5, 4.82, 31.88], [0.95, 8.15, 30.95], [-0.84, 6.48, 30.0], [-2.6, 4.71, 29.07], [0.18, 6.48, 39.4], [2.7, 6.47, 38.63], [0.93, 4.8, 37.74], [3.35, 4.8, 36.79], [1.54, 6.48, 35.77], [-0.29, 4.8, 34.81], [2.14, 4.79, 33.86], [0.32, 6.47, 32.9], [2.81, 6.48, 31.91], [0.93, 4.8, 30.97], [-0.87, 3.12, 30.05], [1.72, 6.44, 29.15]], "largest_force_eV_per_A": 0.068}, "notes_on_the_results": {"warnings": ["The joined cell has rearranged, moving an atom of Se in Se by 1.4 Å, and another search could end elsewhere.", "The crystals have begun to react or mix, and the values include that. These atoms have lost at least half of their shortest bonds to their own crystal, and are bonded to the other: 3 Se of Se (from Se to Si)."]}, "run_times": ["structure search with the learned potential PET-MAD and D3 (72 atoms): 120 s on 16 vCPUs (AMD EPYC).", "r²SCAN+rVV10 potentials and edges of a bulk crystal in our DFT code (3 atoms): 14 s on 16 vCPUs (Intel Xeon).", "HSE06 band edges of a bulk crystal in our DFT code (3 atoms): 12 s on 16 vCPUs (AMD EPYC).", "r²SCAN+rVV10 relaxation of a slab in our DFT code, 3 runs (36 to 72 atoms): 34 to 425 s each on 16 vCPUs (AMD EPYC).", "r²SCAN+rVV10 single point of a slab in our DFT code, 3 runs (36 to 72 atoms): 25 to 153 s each on 16 vCPUs (AMD EPYC, Intel Xeon)."]}